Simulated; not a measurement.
{"material": "Fm-3m Li₂O(111) on R-3m Bi₂GeTe₄(0001)", "family": "junctions of semiconductors and insulators", "design": {"substrate": "Bi2GeTe4", "film": "Li2O", "fit": 1}, "method": "One abrupt interface between two stoichiometric slabs in vacuum, at 0 K, with the film strained to the substrate. Indices are on the axes of each space group's standard setting. Each crystal was relaxed beforehand in r²SCAN+rVV10 in VASP. The learned potential PET-MAD ranked its faces and endings, and with D3 chose the arrangement, and but for magnetic metals and some other magnets set the film's thinning and inner displacements and each slab's far face, which DFT holds as they are. r²SCAN+rVV10 in our DFT code (PAW, 480 eV, dipole correction) relaxed up to 6 Å on each side of the interface, and the same atoms of each slab alone, for up to three pairs of endings. The values are those of the pair with the highest work of separation less the cost of its two cuts, which is the potential's less what the bare slabs gain in DFT. Band edges are those of the unstrained bulk crystals in HSE06, plus any spin–orbit shift, lined up by the atoms' potentials in each slab's middle, and followed to the interface along any field there. The spin–orbit shifts of Bi₂GeTe₄ are HSE06's own, on that build. They're how far the whole zone's edges move, against the mean potential, when the coupling is turned on.", "check_against_measurements": {"summary": "The valence offsets were compared with published measurements on 103 pairs, whatever face was measured, and the conduction offsets on 40, many of them derived from measured gaps. They were 0.91 and 0.93 eV off (root mean square). Half of the valence offsets were within 0.38 eV, but 19 missed by over 1 eV, and the worst by 3.9 eV. Sorted afterwards, those with a face that is said to be made neutral by a partly filled plane, or with a warning of a field, did no better than predicting no change, and those with a gap of over 6 eV were about 1.2 eV off. The work and the dipole are unchecked. About a fifth of the library was added after this comparison: most of its magnets, ordered alloys and semimetals, every crystal of over 24 atoms, and those with Pr, Nd or a noble gas.", "properties": {"valence offset": {"bar": "missed, with a mean error in a change of 0.92 eV, against a bar of 0.35 and 1.76 for predicting no change", "least_change_taken_as_resolved": "0.95 eV"}, "conduction offset": {"bar": "missed, with a mean error in a change of 0.70 eV, against a bar of 0.35 and 1.42 for predicting no change", "least_change_taken_as_resolved": "0.95 eV"}}}, "known_limit": "Our DFT code often warns that a k-mesh, which is shifted off Γ, lacks the crystal's symmetry. For 107 bulk crystals with that warning, the HSE06 gaps were within 0.1 eV of VASP's. Its effect on the slabs is untested.", "warnings": ["Nothing tests how far the two crystals would react in time, or whether this interface could be grown. Other faces, endings or oxygen contents can give very different values."], "caution": "Some of these results are doubtful; see the notes after them.", "substrate": {"formula": "Bi2GeTe4", "space_group": "R-3m", "lattice_lengths_A": [4.333, 4.333, 42.277], "face": "(0001)", "cells_in_the_ending": 1, "outer_planes_before_relaxing": "Te, Bi at 1.7 Å", "on_the_relaxed_bare_face": "each element's outermost atom lies at a depth of 0.0 Å for Te, 1.7 Å for Bi and 5.5 Å for Ge", "hse06_gap_eV": 0.11, "r2scan_rvv10_gap_without_spin_orbit_coupling_eV": 0.88, "spin_orbit_coupling_included": true, "bare_ionisation_energy_eV": 5.15, "bare_electron_affinity_eV": 5.04}, "film": {"formula": "Li2O", "space_group": "Fm-3m", "lattice_lengths_A": [4.565, 4.565, 4.565], "face": "(111)", "cells_in_the_ending": 1, "outer_planes_before_relaxing": "Li, O at 0.7 Å, Li at 1.3 Å, Li at 2.6 Å", "on_the_relaxed_bare_face": "each element's outermost atom lies at a depth of 0.0 Å for Li and 0.6 Å for O", "note": "The lattice lengths are the unstrained crystal's, and the bare levels the strained film's.", "hse06_gap_eV": 6.67, "r2scan_rvv10_gap_without_spin_orbit_coupling_eV": 5.72, "spin_orbit_coupling_included": false, "bare_ionisation_energy_eV": 5.01, "bare_electron_affinity_eV": -1.66}, "fit": "7 cells of Li₂O(111) on 4 of Bi₂GeTe₄(0001), with [12-3] along [1-210], in 65.0 Å² and 203 atoms; the film is strained by +1.5% and +1.5% in the plane and −0.5% along its normal", "values": {"valence_offset_eV": -0.47, "conduction_offset_eV": 6.08, "work_of_separation_J_per_m2": 0.29, "shortest_distance_across_A": 2.95, "interface_dipole_eV": -0.62, "alignment": "straddling (type I), with the lower conduction edge in Bi₂GeTe₄ and the higher valence edge in Bi₂GeTe₄"}, "standard_errors": {}, "definitions": {"valence_offset_eV": "The film's valence edge less the substrate's.", "conduction_offset_eV": "The film's conduction edge less the substrate's.", "work_of_separation_J_per_m2": "The energy to part the interface into two relaxed slabs, with the film still strained.", "shortest_distance_across_A": "The shortest distance between an atom of the substrate and one of the film.", "interface_dipole_eV": "How far joining raises the film's levels against the substrate's, from where a common vacuum level puts them."}, "search": ["the learned potential PET-MAD, with D3's dispersion, relaxed 32 placings, and has a work of separation of 0.49 J/m² for this one", "Bi₂GeTe₄ ends, before relaxing and in one cell of its face, in Te, Bi at 1.7 Å", "Li₂O ends, before relaxing and in one cell of its face, in Li, O at 0.7 Å, Li at 1.3 Å, Li at 2.6 Å"], "other_endings": [], "bonding": "shortest distance across 2.95 Å (Li–Te, the film's atom first); contacts within 1.17 times their covalent radii and 0.7 Å of both atoms' shortest: Li–Te 4.6 per nm² at 2.95–2.97 Å", "structure": {"cell_A": [[8.665, 0.0, 0.0], [-4.333, 7.504, 0.0], [0.0, 0.0, 60.48]], "symbols": "Te Bi Te Ge Te Bi Te Te Bi Te Ge Te Bi Te Te Bi Te Ge Te Bi Te Te Bi Te Ge Te Bi Te Te Bi Te Ge Te Bi Te Te Bi Te Ge Te Bi Te Te Bi Te Ge Te Bi Te Te Bi Te Ge Te Bi Te Li O Li Li O Li Li O Li Li O Li Li O Li Li O Li Li O Li Li O Li Li O Li Li O Li Li O Li Li O Li Li O Li Li O Li Li O Li Li O Li Li O Li Li O Li Li O Li Li O Li Li O Li Li O Li Li O Li Li O Li Li O Li Li O Li Li O Li Li O Li Li O Li Li O Li Li O Li Li O Li Li O Li Li O Li Li O Li Li O Li Li O Li Li O Li Li O Li Li O Li Li O Li Li O Li Li O Li Li O Li Li O Li Li O Li Li O Li Li O Li Li O Li", "substrate_atoms": 56, "positions_from_the_learned_potential_A": [[2.17, 1.25, 7.88], [-2.16, 3.75, 9.62], [0.0, 2.5, 11.73], [2.17, 1.25, 13.37], [-2.17, 3.75, 15.02], [0.0, 2.5, 17.11], [2.17, 1.25, 18.85], [2.17, 3.75, 21.98], [-0.0, 2.5, 23.72], [2.17, 1.25, 25.81], [0.0, 0.0, 27.46], [-0.01, 2.51, 29.11], [2.17, 1.25, 31.21], [4.33, 7.5, 32.94], [0.0, 5.0, 7.88], [0.01, 0.0, 9.62], [-2.16, 6.26, 11.73], [-0.0, 5.0, 13.37], [-4.33, 7.5, 15.02], [-2.17, 6.25, 17.11], [0.0, 5.0, 18.85], [-0.0, 7.5, 21.98], [-2.17, 6.25, 23.72], [-0.0, 5.0, 25.81], [-2.17, 3.75, 27.46], [-2.17, 6.25, 29.12], [-0.0, 4.99, 31.21], [-2.16, 3.76, 32.95], [6.5, 1.25, 7.88], [2.17, 3.75, 9.62], [4.33, 2.5, 11.73], [6.5, 1.25, 13.37], [2.17, 3.75, 15.02], [4.33, 2.5, 17.11], [6.5, 1.25, 18.85], [6.5, 3.75, 21.98], [4.33, 2.5, 23.72], [6.5, 1.25, 25.81], [4.33, -0.0, 27.46], [4.33, 2.49, 29.11], [6.49, 1.25, 31.2], [-0.01, 7.5, 32.94], [4.34, 5.0, 7.88], [4.34, 0.0, 9.62], [2.17, 6.26, 11.73], [4.33, 5.0, 13.37], [-0.0, 7.5, 15.02], [2.17, 6.25, 17.11], [4.33, 5.0, 18.85], [4.33, 7.5, 21.98], [2.17, 6.25, 23.72], [4.33, 5.0, 25.81], [2.17, 3.75, 27.46], [2.17, 6.26, 29.12], [4.33, 5.0, 31.21], [2.17, 3.75, 32.97], [4.65, 1.66, 52.6], [0.94, 7.38, 51.98], [4.03, 3.45, 51.33], [0.93, 7.38, 50.03], [4.03, 3.45, 49.38], [4.65, 1.66, 48.73], [4.03, 3.45, 47.44], [4.65, 1.66, 46.78], [0.93, 7.38, 46.12], [4.65, 1.66, 44.81], [0.93, 7.38, 44.16], [4.03, 3.45, 43.5], [0.93, 7.38, 42.19], [4.03, 3.45, 41.54], [4.65, 1.66, 40.88], [4.02, 3.45, 39.58], [4.65, 1.66, 38.95], [0.93, 7.38, 38.29], [4.65, 1.66, 36.96], [5.88, 3.08, 36.36], [4.02, 3.44, 35.67], [2.17, 3.8, 52.6], [2.79, 2.02, 51.98], [1.56, 5.59, 51.33], [2.79, 2.02, 50.03], [1.56, 5.59, 49.38], [2.17, 3.81, 48.73], [1.55, 5.59, 47.44], [2.17, 3.81, 46.78], [2.79, 2.02, 46.12], [2.17, 3.81, 44.81], [2.79, 2.02, 44.16], [1.55, 5.59, 43.5], [2.79, 2.02, 42.19], [1.55, 5.59, 41.54], [2.17, 3.81, 40.88], [1.55, 5.59, 39.57], [2.17, 3.8, 38.95], [2.79, 2.01, 38.28], [2.17, 3.8, 36.96], [3.41, 5.23, 36.35], [1.56, 5.59, 35.67], [1.55, 0.59, 52.6], [-2.16, 6.31, 51.98], [0.94, 2.38, 51.33], [-2.16, 6.31, 50.03], [0.94, 2.38, 49.38], [1.55, 0.59, 48.73], [0.93, 2.38, 47.44], [1.55, 0.59, 46.78], [-2.16, 6.31, 46.12], [1.55, 0.59, 44.81], [-2.16, 6.31, 44.16], [0.93, 2.38, 43.5], [-2.16, 6.31, 42.19], [0.93, 2.38, 41.54], [1.55, 0.59, 40.88], [0.94, 2.37, 39.58], [1.56, 0.59, 38.95], [-2.16, 6.31, 38.28], [1.54, 0.59, 36.96], [2.79, 2.01, 36.35], [0.93, 2.37, 35.68], [-0.3, 5.95, 52.6], [0.32, 4.16, 51.98], [3.41, 0.23, 51.33], [0.32, 4.16, 50.03], [3.42, 0.23, 49.38], [-0.3, 5.95, 48.73], [3.41, 0.23, 47.44], [-0.3, 5.95, 46.78], [0.32, 4.16, 46.12], [-0.3, 5.95, 44.81], [0.32, 4.16, 44.16], [3.41, 0.23, 43.5], [0.32, 4.16, 42.19], [3.41, 0.23, 41.54], [-0.3, 5.95, 40.88], [3.41, 0.23, 39.58], [-0.3, 5.95, 38.95], [0.32, 4.16, 38.29], [-0.29, 5.95, 36.97], [0.94, 7.37, 36.36], [3.39, 0.22, 35.71], [-0.92, 2.73, 52.6], [-0.3, 0.95, 51.98], [-1.54, 4.52, 51.33], [-0.3, 0.95, 50.03], [-1.54, 4.52, 49.38], [-0.92, 2.73, 48.73], [-1.54, 4.52, 47.44], [-0.92, 2.73, 46.78], [-0.3, 0.95, 46.12], [-0.92, 2.73, 44.81], [-0.3, 0.95, 44.16], [-1.54, 4.52, 43.5], [-0.3, 0.95, 42.19], [-1.54, 4.52, 41.54], [-0.92, 2.73, 40.88], [-1.54, 4.52, 39.58], [-0.92, 2.73, 38.95], [-0.3, 0.95, 38.29], [-0.92, 2.73, 36.97], [0.31, 4.16, 36.35], [-1.53, 4.53, 35.7], [2.79, 7.02, 52.6], [3.41, 5.23, 51.98], [6.51, 1.31, 51.33], [3.41, 5.23, 50.03], [6.51, 1.3, 49.38], [2.79, 7.02, 48.73], [6.51, 1.3, 47.44], [2.79, 7.02, 46.78], [3.41, 5.24, 46.12], [2.79, 7.02, 44.81], [3.41, 5.24, 44.16], [6.51, 1.3, 43.5], [3.41, 5.24, 42.19], [6.51, 1.3, 41.54], [2.79, 7.02, 40.88], [6.51, 1.3, 39.58], [2.79, 7.02, 38.95], [3.41, 5.23, 38.28], [2.78, 7.02, 36.98], [-0.3, 0.95, 36.36], [6.51, 1.3, 35.7], [5.27, 4.88, 52.6], [5.89, 3.09, 51.98], [4.65, 6.67, 51.33], [5.89, 3.09, 50.03], [4.65, 6.66, 49.38], [5.27, 4.88, 48.73], [4.65, 6.67, 47.44], [5.27, 4.88, 46.78], [5.89, 3.09, 46.12], [5.27, 4.88, 44.81], [5.89, 3.09, 44.16], [4.65, 6.67, 43.5], [5.89, 3.09, 42.19], [4.65, 6.67, 41.54], [5.27, 4.88, 40.88], [4.65, 6.66, 39.58], [5.27, 4.88, 38.95], [5.88, 3.08, 38.29], [5.27, 4.86, 36.97], [-2.16, 6.3, 36.36], [4.65, 6.63, 35.71]], "relaxed_positions_A": [[2.17, 1.25, 7.88], [-2.16, 3.75, 9.62], [0.0, 2.5, 11.73], [2.17, 1.25, 13.37], [-2.17, 3.75, 15.02], [0.0, 2.5, 17.11], [2.17, 1.25, 18.85], [2.17, 3.75, 21.98], [0.0, 2.5, 23.72], [2.17, 1.25, 25.81], [0.0, 0.0, 27.46], [0.01, 2.5, 29.11], [2.18, 1.25, 31.2], [4.34, 7.51, 32.93], [0.0, 5.0, 7.88], [0.01, 0.0, 9.62], [-2.16, 6.26, 11.73], [0.0, 5.0, 13.37], [-4.33, 7.5, 15.02], [-2.17, 6.25, 17.11], [0.0, 5.0, 18.85], [0.0, 7.5, 21.98], [-2.17, 6.25, 23.72], [0.0, 5.0, 25.81], [-2.17, 3.75, 27.46], [-2.15, 6.25, 29.11], [-0.01, 4.99, 31.19], [-2.16, 3.74, 32.94], [6.5, 1.25, 7.88], [2.17, 3.75, 9.62], [4.33, 2.5, 11.73], [6.5, 1.25, 13.37], [2.17, 3.75, 15.02], [4.33, 2.5, 17.11], [6.5, 1.25, 18.85], [6.5, 3.75, 21.98], [4.33, 2.5, 23.72], [6.5, 1.25, 25.81], [4.33, 0.0, 27.46], [4.35, 2.49, 29.11], [6.49, 1.25, 31.17], [0.02, 7.49, 32.94], [4.34, 5.0, 7.88], [4.34, 0.0, 9.62], [2.17, 6.26, 11.73], [4.33, 5.0, 13.37], [0.0, 7.5, 15.02], [2.17, 6.25, 17.11], [4.33, 5.0, 18.85], [4.33, 7.5, 21.98], [2.17, 6.25, 23.72], [4.33, 5.0, 25.81], [2.17, 3.75, 27.46], [2.18, 6.25, 29.11], [4.32, 5.02, 31.19], [2.18, 3.75, 32.96], [4.65, 1.66, 52.64], [0.94, 7.37, 52.02], [4.03, 3.45, 51.37], [0.93, 7.37, 50.07], [4.03, 3.44, 49.42], [4.65, 1.66, 48.77], [4.03, 3.44, 47.48], [4.65, 1.66, 46.82], [0.93, 7.38, 46.16], [4.65, 1.66, 44.85], [0.93, 7.38, 44.2], [4.03, 3.44, 43.54], [0.93, 7.38, 42.23], [4.03, 3.44, 41.58], [4.65, 1.66, 40.92], [4.03, 3.45, 39.61], [4.65, 1.66, 38.96], [0.94, 7.38, 38.32], [4.65, 1.66, 36.99], [5.88, 3.08, 36.35], [4.02, 3.44, 35.7], [2.17, 3.8, 52.64], [2.79, 2.01, 52.02], [1.56, 5.59, 51.37], [2.79, 2.01, 50.07], [1.56, 5.59, 49.42], [2.17, 3.8, 48.77], [1.55, 5.59, 47.48], [2.17, 3.8, 46.82], [2.79, 2.02, 46.16], [2.17, 3.8, 44.85], [2.79, 2.02, 44.2], [1.55, 5.59, 43.54], [2.79, 2.02, 42.23], [1.55, 5.59, 41.58], [2.17, 3.8, 40.92], [1.55, 5.59, 39.61], [2.17, 3.8, 38.96], [2.79, 2.02, 38.31], [2.17, 3.8, 36.99], [3.41, 5.23, 36.34], [1.56, 5.59, 35.69], [1.55, 0.58, 52.64], [-2.16, 6.3, 52.02], [0.94, 2.37, 51.37], [-2.16, 6.3, 50.07], [0.94, 2.37, 49.42], [1.55, 0.59, 48.77], [0.93, 2.37, 47.48], [1.55, 0.59, 46.82], [-2.16, 6.3, 46.16], [1.55, 0.59, 44.85], [-2.16, 6.3, 44.2], [0.93, 2.37, 43.54], [-2.16, 6.3, 42.23], [0.93, 2.37, 41.58], [1.55, 0.59, 40.92], [0.94, 2.37, 39.61], [1.55, 0.59, 38.96], [-2.16, 6.31, 38.31], [1.54, 0.59, 37.0], [2.79, 2.01, 36.34], [0.93, 2.38, 35.7], [-0.3, 5.95, 52.64], [0.32, 4.16, 52.02], [3.41, 0.23, 51.37], [0.31, 4.16, 50.07], [3.41, 0.23, 49.42], [-0.3, 5.95, 48.77], [3.41, 0.23, 47.48], [-0.3, 5.95, 46.82], [0.32, 4.16, 46.16], [-0.3, 5.95, 44.85], [0.32, 4.16, 44.2], [3.41, 0.23, 43.54], [0.32, 4.16, 42.23], [3.41, 0.23, 41.58], [-0.3, 5.95, 40.92], [3.41, 0.23, 39.61], [-0.3, 5.95, 38.96], [0.32, 4.16, 38.31], [-0.29, 5.95, 37.0], [0.94, 7.37, 36.35], [3.39, 0.23, 35.73], [-0.92, 2.73, 52.64], [-0.3, 0.94, 52.02], [-1.54, 4.52, 51.37], [-0.3, 0.94, 50.07], [-1.54, 4.52, 49.42], [-0.92, 2.73, 48.77], [-1.54, 4.52, 47.48], [-0.92, 2.73, 46.82], [-0.3, 0.94, 46.16], [-0.92, 2.73, 44.85], [-0.3, 0.94, 44.2], [-1.54, 4.52, 43.54], [-0.3, 0.94, 42.23], [-1.54, 4.52, 41.58], [-0.92, 2.73, 40.92], [-1.54, 4.52, 39.61], [-0.92, 2.73, 38.96], [-0.31, 0.94, 38.31], [-0.92, 2.73, 36.99], [0.32, 4.16, 36.34], [-1.53, 4.53, 35.73], [2.79, 7.02, 52.64], [3.41, 5.23, 52.02], [6.51, 1.3, 51.37], [3.41, 5.23, 50.07], [6.51, 1.3, 49.42], [2.79, 7.02, 48.77], [6.5, 1.3, 47.48], [2.79, 7.02, 46.82], [3.41, 5.23, 46.16], [2.79, 7.02, 44.85], [3.41, 5.23, 44.2], [6.5, 1.3, 43.54], [3.41, 5.23, 42.23], [6.5, 1.3, 41.58], [2.79, 7.02, 40.92], [6.51, 1.3, 39.61], [2.79, 7.02, 38.96], [3.41, 5.23, 38.31], [2.79, 7.02, 36.99], [-0.31, 0.95, 36.35], [6.51, 1.3, 35.7], [5.27, 4.87, 52.64], [5.89, 3.09, 52.02], [4.65, 6.66, 51.37], [5.88, 3.09, 50.07], [4.65, 6.66, 49.42], [5.27, 4.87, 48.77], [4.65, 6.66, 47.48], [5.27, 4.87, 46.82], [5.89, 3.09, 46.16], [5.27, 4.87, 44.85], [5.89, 3.09, 44.2], [4.65, 6.66, 43.54], [5.89, 3.09, 42.23], [4.65, 6.66, 41.58], [5.27, 4.87, 40.92], [4.65, 6.66, 39.61], [5.27, 4.87, 38.96], [5.89, 3.08, 38.32], [5.27, 4.86, 37.0], [-2.16, 6.3, 36.36], [4.66, 6.64, 35.73]], "largest_force_eV_per_A": 0.033}, "notes_on_the_results": {"warnings": ["Spin–orbit coupling may close or invert Bi₂GeTe₄'s gap, so its edges may be out by a few tenths of an eV.", "The comparison with measurements had no search of the whole zone, and took every spin–orbit shift from r²SCAN, so it doesn't test how the edges of Bi₂GeTe₄ are found here."]}, "run_times": ["structure search with the learned potential PET-MAD and D3 (203 atoms): 274 s on 16 vCPUs (AMD EPYC).", "r²SCAN+rVV10 potentials and edges of a bulk crystal in our DFT code, 2 runs (3 to 7 atoms): 4 to 7 s each on 16 vCPUs (AMD EPYC).", "HSE06 band edges of a bulk crystal in our DFT code, 2 runs (3 to 7 atoms): 4 to 14 s each on 16 vCPUs (AMD EPYC).", "r²SCAN+rVV10 relaxation of a slab in our DFT code, 3 runs (56 to 203 atoms): 51 to 358 s each on 16 vCPUs (Intel Xeon).", "r²SCAN+rVV10 single point of a slab in our DFT code, 3 runs (56 to 203 atoms): 60 to 284 s each on 16 vCPUs (Intel Xeon).", "HSE06 band edges of Bi₂GeTe₄, at listed points and over the zone, in our DFT code (7 atoms): 21 s on 16 vCPUs (Intel Xeon).", "HSE06 band edges of Bi₂GeTe₄ over the zone, without and with spin–orbit coupling, each started from r²SCAN, in our DFT code (7 atoms): 93 s on 16 vCPUs (Intel Xeon).", "HSE06 band edges of Li₂O, at listed points and over the zone, in our DFT code (3 atoms): 7 s on 16 vCPUs (AMD EPYC)."]}